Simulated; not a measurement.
{"material": "Pm-3m KTaO₃(110) on Fm-3m TmN(100)", "family": "junctions of semiconductors and insulators", "design": {"substrate": "TmN", "film": "KTaO3", "fit": 1}, "method": "One abrupt interface between two stoichiometric slabs in vacuum, at 0 K, with the film strained to the substrate. Indices are on the axes of each space group's standard setting. Each crystal was relaxed beforehand in r²SCAN+rVV10 in VASP. The learned potential PET-MAD ranked its faces and endings, and with D3 chose the arrangement, and but for magnetic metals and some other magnets set the film's thinning and inner displacements and each slab's far face, which DFT holds as they are. r²SCAN+rVV10 in our DFT code (PAW, 480 eV, dipole correction) relaxed up to 6 Å on each side of the interface, and the same atoms of each slab alone, for up to three pairs of endings. The values are those of the pair with the highest work of separation less the cost of its two cuts, which is the potential's less what the bare slabs gain in DFT. Band edges are those of the unstrained bulk crystals in HSE06, plus any spin–orbit shift from r²SCAN in VASP, lined up by the atoms' potentials in each slab's middle, and followed to the interface along any field there.", "check_against_measurements": {"summary": "The valence offsets were compared with published measurements on 103 pairs, whatever face was measured, and the conduction offsets on 40, many of them derived from measured gaps. They were 0.91 and 0.93 eV off (root mean square). Half of the valence offsets were within 0.38 eV, but 19 missed by over 1 eV, and the worst by 3.9 eV. Sorted afterwards, those with a face that is said to be made neutral by a partly filled plane, or with a warning of a field, did no better than predicting no change, and those with a gap of over 6 eV were about 1.2 eV off. The work and the dipole are unchecked. About a fifth of the library was added after this comparison: most of its magnets, ordered alloys and semimetals, every crystal of over 24 atoms, and those with Pr, Nd or a noble gas.", "properties": {"valence offset": {"bar": "missed, with a mean error in a change of 0.92 eV, against a bar of 0.35 and 1.76 for predicting no change", "least_change_taken_as_resolved": "0.95 eV"}, "conduction offset": {"bar": "missed, with a mean error in a change of 0.70 eV, against a bar of 0.35 and 1.42 for predicting no change", "least_change_taken_as_resolved": "0.95 eV"}}}, "known_limit": "Where our DFT code holds a lanthanide's 4f shell in the core, it uses pslibrary's PAW files with an added f projector. That projector was set by agreement with VASP, so a repeat in VASP isn't wholly independent.", "warnings": ["The 4f electrons of Tm are held in the core, as for a trivalent atom, by pslibrary's PAW files with an added f projector that was set by agreement with VASP.", "Nothing tests how far the two crystals would react in time, or whether this interface could be grown. Other faces, endings or oxygen contents can give very different values."], "caution": "Some of these results are doubtful; see the notes after them.", "substrate": {"formula": "TmN", "space_group": "Fm-3m", "lattice_lengths_A": [4.776, 4.776, 4.776], "face": "(100)", "cells_in_the_ending": 1, "outer_planes_before_relaxing": "TmN, TmN at 2.4 Å", "on_the_relaxed_bare_face": "each element's outermost atom lies at a depth of 0.0 Å for Tm and 0.0 Å for N", "hse06_gap_eV": 0.94, "r2scan_rvv10_gap_without_spin_orbit_coupling_eV": 0.48, "spin_orbit_coupling_included": true, "bare_ionisation_energy_eV": 3.99, "bare_electron_affinity_eV": 3.06}, "film": {"formula": "KTaO3", "space_group": "Pm-3m", "lattice_lengths_A": [3.982, 3.982, 3.982], "face": "(110)", "cells_in_the_ending": 1, "outer_planes_before_relaxing": "O, KTaO at 1.4 Å, O₂ at 2.8 Å (the cut goes through a plane of O₂, and leaves it partly filled, with O)", "on_the_relaxed_bare_face": "each element's outermost atom lies at a depth of 0.0 Å for O, 0.7 Å for K and 1.5 Å for Ta", "note": "The lattice lengths are the unstrained crystal's, and the bare levels the strained film's.", "hse06_gap_eV": 3.43, "r2scan_rvv10_gap_without_spin_orbit_coupling_eV": 2.63, "spin_orbit_coupling_included": true, "bare_ionisation_energy_eV": 7.6, "bare_electron_affinity_eV": 4.17}, "fit": "3 cells of KTaO₃(110) on 6 of TmN(100), with [1-11] along [011], in 68.4 Å² and 225 atoms; the film is strained by +3.9% and −2.1% in the plane and −0.4% along its normal", "values": {"valence_offset_eV": -3.36, "conduction_offset_eV": -0.86, "work_of_separation_J_per_m2": 0.85, "shortest_distance_across_A": 2.25, "interface_dipole_eV": 0.25, "alignment": "staggered (type II), with the lower conduction edge in KTaO₃ and the higher valence edge in TmN"}, "standard_errors": {"valence_offset_eV": 0.2, "conduction_offset_eV": 0.2, "interface_dipole_eV": 0.2}, "definitions": {"valence_offset_eV": "The film's valence edge less the substrate's.", "conduction_offset_eV": "The film's conduction edge less the substrate's.", "work_of_separation_J_per_m2": "The energy to part the interface into two relaxed slabs, with the film still strained.", "shortest_distance_across_A": "The shortest distance between an atom of the substrate and one of the film.", "interface_dipole_eV": "How far joining raises the film's levels against the substrate's, from where a common vacuum level puts them.", "standard_errors": "Rough allowances for tied endings, a field in a slab, charge in r²SCAN's bands or a semimetal's gap on the k-mesh. They aren't statistical, and leave out the method's own error."}, "search": ["the learned potential PET-MAD, with D3's dispersion, relaxed 32 placings, and has a work of separation of 1.10 J/m² for this one", "TmN ends, before relaxing and in one cell of its face, in TmN, TmN at 2.4 Å", "KTaO₃ ends, before relaxing and in one cell of its face, in O, KTaO at 1.4 Å, O₂ at 2.8 Å (the cut goes through a plane of O₂, and leaves it partly filled, with O)", "the potential has no spin, and was given Y in place of Tm"], "other_endings": [], "bonding": "shortest distance across 2.25 Å (O–Tm, the film's atom first); contacts within 1.17 times their covalent radii and 0.7 Å of both atoms' shortest: O–Tm 4.4 per nm² at 2.25–2.38 Å, K–Tm 4.4 per nm² at 3.58–4.02 Å, Ta–Tm 1.5 per nm² at 4.07 Å", "structure": {"cell_A": [[6.755, 0.0, 0.0], [0.0, 10.132, 0.0], [0.0, 0.0, 57.6]], "symbols": "Tm N Tm N Tm N Tm N Tm N Tm N Tm N Tm N Tm N Tm N Tm N Tm N Tm N Tm N Tm N Tm N Tm N Tm N Tm N Tm N Tm N Tm N Tm N Tm N Tm N Tm N Tm N Tm N Tm N Tm N Tm N Tm N Tm N Tm N Tm N Tm N Tm N Tm N Tm N Tm N Tm N Tm N Tm N Tm N Tm N Tm N Tm N Tm N Tm N Tm N Tm N Tm N Tm N Tm N Tm N Tm N Tm N Tm N Tm N Tm N O K Ta O O O K Ta O O O K Ta O O O K Ta O O O K Ta O O O K Ta O O O K Ta O O O K Ta O O O K Ta O O O K Ta O O O K Ta O O O K Ta O O O K Ta O O O K Ta O O O K Ta O O O K Ta O O O K Ta O O O K Ta O O O K Ta O O O K Ta O O O K Ta O O", "substrate_atoms": 120, "positions_from_the_learned_potential_A": [[1.69, 1.69, 6.99], [6.75, 10.13, 7.04], [0.0, 10.13, 9.41], [1.69, 1.69, 9.39], [1.69, 1.69, 11.9], [0.0, 0.0, 11.9], [0.0, 0.0, 14.29], [1.69, 1.69, 14.29], [1.69, 1.69, 16.68], [0.0, 0.0, 16.68], [0.0, 0.0, 19.07], [1.69, 1.69, 19.07], [1.69, 1.69, 21.46], [0.0, 0.0, 21.46], [0.0, 0.0, 23.84], [1.69, 1.69, 23.84], [1.69, 1.68, 26.36], [0.0, 10.13, 26.34], [6.74, 10.13, 28.71], [1.7, 1.67, 28.75], [1.69, 5.06, 6.99], [6.75, 3.38, 7.04], [0.0, 3.38, 9.41], [1.69, 5.07, 9.39], [1.69, 5.07, 11.9], [-0.0, 3.38, 11.9], [-0.0, 3.38, 14.29], [1.69, 5.07, 14.29], [1.69, 5.07, 16.68], [-0.0, 3.38, 16.68], [-0.0, 3.38, 19.07], [1.69, 5.07, 19.07], [1.69, 5.07, 21.46], [-0.0, 3.38, 21.46], [-0.0, 3.38, 23.84], [1.69, 5.07, 23.84], [1.68, 5.07, 26.35], [0.01, 3.39, 26.27], [0.0, 3.38, 28.9], [1.7, 5.05, 28.66], [1.69, 8.44, 6.99], [6.75, 6.75, 7.04], [0.0, 6.75, 9.41], [1.69, 8.44, 9.39], [1.69, 8.44, 11.9], [-0.0, 6.76, 11.9], [-0.0, 6.76, 14.29], [1.69, 8.44, 14.29], [1.69, 8.44, 16.68], [-0.0, 6.76, 16.68], [-0.0, 6.76, 19.07], [1.69, 8.44, 19.07], [1.69, 8.44, 21.46], [-0.0, 6.76, 21.46], [-0.0, 6.76, 23.84], [1.69, 8.44, 23.84], [1.71, 8.44, 26.35], [6.74, 6.75, 26.36], [0.0, 6.75, 28.78], [1.65, 8.49, 28.66], [5.07, 1.69, 6.99], [3.37, 10.13, 7.04], [3.38, 10.13, 9.41], [5.06, 1.69, 9.39], [5.07, 1.69, 11.9], [3.38, -0.0, 11.9], [3.38, -0.0, 14.29], [5.07, 1.69, 14.29], [5.07, 1.69, 16.68], [3.38, -0.0, 16.68], [3.38, -0.0, 19.07], [5.07, 1.69, 19.07], [5.07, 1.69, 21.46], [3.38, -0.0, 21.46], [3.38, -0.0, 23.84], [5.07, 1.69, 23.84], [5.07, 1.69, 26.32], [3.38, 0.0, 26.3], [3.41, 0.02, 28.91], [5.09, 1.73, 28.58], [5.07, 5.06, 6.99], [3.37, 3.38, 7.04], [3.38, 3.38, 9.41], [5.06, 5.07, 9.39], [5.07, 5.07, 11.9], [3.38, 3.38, 11.9], [3.38, 3.38, 14.29], [5.07, 5.07, 14.29], [5.07, 5.07, 16.68], [3.38, 3.38, 16.68], [3.38, 3.38, 19.07], [5.07, 5.07, 19.07], [5.07, 5.07, 21.46], [3.38, 3.38, 21.46], [3.38, 3.38, 23.84], [5.07, 5.07, 23.84], [5.07, 5.07, 26.36], [3.37, 3.38, 26.34], [3.4, 3.37, 28.71], [5.03, 5.09, 28.74], [5.07, 8.44, 6.99], [3.37, 6.75, 7.04], [3.38, 6.75, 9.41], [5.06, 8.44, 9.39], [5.07, 8.44, 11.9], [3.38, 6.76, 11.9], [3.38, 6.76, 14.29], [5.07, 8.44, 14.29], [5.07, 8.44, 16.68], [3.38, 6.76, 16.68], [3.38, 6.76, 19.07], [5.07, 8.44, 19.07], [5.07, 8.44, 21.46], [3.38, 6.76, 21.46], [3.38, 6.76, 23.84], [5.07, 8.44, 23.84], [5.04, 8.43, 26.37], [3.38, 6.76, 26.29], [3.32, 6.76, 28.92], [5.07, 8.4, 28.72], [4.57, 0.3, 50.61], [0.19, 1.02, 49.88], [3.65, 0.8, 49.15], [2.35, 9.49, 49.22], [2.3, 1.94, 48.07], [4.66, 0.14, 47.76], [2.48, 9.3, 46.44], [1.35, 2.46, 46.49], [0.26, 0.91, 46.46], [4.76, 0.04, 45.08], [2.51, 1.73, 45.09], [0.26, 0.89, 43.68], [3.64, 0.89, 43.68], [2.51, 9.33, 43.68], [2.51, 1.73, 42.28], [4.76, 0.04, 42.28], [2.51, 9.33, 40.88], [1.39, 2.58, 40.88], [0.26, 0.89, 40.88], [4.76, 0.04, 39.47], [2.51, 1.73, 39.48], [0.26, 0.89, 38.07], [3.64, 0.89, 38.07], [2.51, 9.33, 38.07], [2.51, 1.74, 36.57], [4.75, 0.08, 36.63], [2.47, 9.32, 35.32], [1.33, 2.52, 35.28], [0.22, 0.96, 35.21], [4.65, 0.17, 33.89], [2.25, 1.97, 33.61], [0.1, 1.02, 32.24], [3.54, 0.86, 32.6], [2.3, 9.51, 32.5], [4.35, 0.38, 31.03], [0.06, 3.68, 50.61], [2.45, 4.39, 49.88], [5.9, 4.17, 49.15], [4.6, 2.74, 49.22], [4.55, 5.32, 48.07], [0.15, 3.52, 47.76], [4.73, 2.55, 46.44], [3.6, 5.84, 46.49], [2.51, 4.29, 46.46], [0.26, 3.42, 45.08], [4.76, 5.11, 45.09], [2.51, 4.26, 43.68], [5.89, 4.26, 43.68], [4.76, 2.58, 43.68], [4.76, 5.11, 42.28], [0.26, 3.42, 42.28], [4.76, 2.57, 40.88], [3.64, 5.95, 40.88], [2.51, 4.26, 40.88], [0.26, 3.42, 39.47], [4.76, 5.11, 39.48], [2.51, 4.26, 38.07], [5.89, 4.26, 38.07], [4.76, 2.58, 38.07], [4.77, 5.11, 36.57], [0.26, 3.44, 36.64], [4.72, 2.58, 35.32], [3.6, 5.89, 35.27], [2.49, 4.32, 35.21], [0.1, 3.6, 33.95], [4.57, 5.38, 33.63], [2.39, 4.4, 32.16], [5.84, 4.23, 32.56], [4.57, 2.78, 32.49], [0.08, 3.62, 31.15], [2.32, 7.06, 50.61], [4.7, 7.77, 49.88], [1.4, 7.55, 49.15], [0.09, 6.11, 49.22], [0.05, 8.69, 48.07], [2.41, 6.9, 47.76], [0.23, 5.92, 46.44], [5.85, 9.21, 46.49], [4.76, 7.67, 46.46], [2.51, 6.79, 45.08], [0.26, 8.48, 45.09], [4.76, 7.64, 43.68], [1.39, 7.64, 43.68], [0.26, 5.95, 43.68], [0.26, 8.48, 42.28], [2.51, 6.79, 42.28], [0.26, 5.95, 40.88], [5.89, 9.33, 40.88], [4.76, 7.64, 40.88], [2.51, 6.79, 39.47], [0.26, 8.48, 39.48], [4.76, 7.64, 38.07], [1.39, 7.64, 38.07], [0.26, 5.95, 38.07], [0.26, 8.5, 36.59], [2.51, 6.82, 36.64], [0.21, 5.98, 35.29], [5.85, 9.26, 35.26], [4.72, 7.71, 35.23], [2.35, 6.91, 33.94], [0.08, 8.67, 33.67], [4.75, 7.83, 32.19], [1.42, 7.59, 32.53], [0.11, 6.18, 32.33], [2.51, 7.03, 31.16]], "relaxed_positions_A": [[1.69, 1.69, 6.99], [6.75, 10.13, 7.04], [0.0, 10.13, 9.41], [1.69, 1.69, 9.39], [1.69, 1.69, 11.9], [0.0, 0.0, 11.9], [0.0, 0.0, 14.29], [1.69, 1.69, 14.29], [1.69, 1.69, 16.68], [0.0, 0.0, 16.68], [0.0, 0.0, 19.07], [1.69, 1.69, 19.07], [1.69, 1.69, 21.46], [0.0, 0.0, 21.46], [0.0, 0.0, 23.84], [1.69, 1.69, 23.84], [1.69, 1.69, 26.24], [0.01, 10.13, 26.25], [6.75, 10.13, 28.51], [1.71, 1.67, 28.59], [1.69, 5.06, 6.99], [6.75, 3.38, 7.04], [0.0, 3.38, 9.41], [1.69, 5.07, 9.39], [1.69, 5.07, 11.9], [0.0, 3.38, 11.9], [0.0, 3.38, 14.29], [1.69, 5.07, 14.29], [1.69, 5.07, 16.68], [0.0, 3.38, 16.68], [0.0, 3.38, 19.07], [1.69, 5.07, 19.07], [1.69, 5.07, 21.46], [0.0, 3.38, 21.46], [0.0, 3.38, 23.84], [1.69, 5.07, 23.84], [1.68, 5.07, 26.25], [0.01, 3.39, 26.2], [0.01, 3.37, 28.7], [1.72, 5.05, 28.53], [1.69, 8.44, 6.99], [6.75, 6.75, 7.04], [0.0, 6.75, 9.41], [1.69, 8.44, 9.39], [1.69, 8.44, 11.9], [0.0, 6.76, 11.9], [0.0, 6.76, 14.29], [1.69, 8.44, 14.29], [1.69, 8.44, 16.68], [0.0, 6.76, 16.68], [0.0, 6.76, 19.07], [1.69, 8.44, 19.07], [1.69, 8.44, 21.46], [0.0, 6.76, 21.46], [0.0, 6.76, 23.84], [1.69, 8.44, 23.84], [1.71, 8.44, 26.25], [6.74, 6.75, 26.28], [-0.01, 6.75, 28.59], [1.64, 8.48, 28.54], [5.07, 1.69, 6.99], [3.37, 10.13, 7.04], [3.38, 10.13, 9.41], [5.06, 1.69, 9.39], [5.07, 1.69, 11.9], [3.38, 0.0, 11.9], [3.38, 0.0, 14.29], [5.07, 1.69, 14.29], [5.07, 1.69, 16.68], [3.38, 0.0, 16.68], [3.38, 0.0, 19.07], [5.07, 1.69, 19.07], [5.07, 1.69, 21.46], [3.38, 0.0, 21.46], [3.38, 0.0, 23.84], [5.07, 1.69, 23.84], [5.08, 1.69, 26.23], [3.38, -0.0, 26.23], [3.41, 0.03, 28.71], [5.11, 1.74, 28.46], [5.07, 5.06, 6.99], [3.37, 3.38, 7.04], [3.38, 3.38, 9.41], [5.06, 5.07, 9.39], [5.07, 5.07, 11.9], [3.38, 3.38, 11.9], [3.38, 3.38, 14.29], [5.07, 5.07, 14.29], [5.07, 5.07, 16.68], [3.38, 3.38, 16.68], [3.38, 3.38, 19.07], [5.07, 5.07, 19.07], [5.07, 5.07, 21.46], [3.38, 3.38, 21.46], [3.38, 3.38, 23.84], [5.07, 5.07, 23.84], [5.07, 5.07, 26.25], [3.38, 3.38, 26.25], [3.4, 3.37, 28.52], [5.03, 5.09, 28.6], [5.07, 8.44, 6.99], [3.37, 6.75, 7.04], [3.38, 6.75, 9.41], [5.06, 8.44, 9.39], [5.07, 8.44, 11.9], [3.38, 6.76, 11.9], [3.38, 6.76, 14.29], [5.07, 8.44, 14.29], [5.07, 8.44, 16.68], [3.38, 6.76, 16.68], [3.38, 6.76, 19.07], [5.07, 8.44, 19.07], [5.07, 8.44, 21.46], [3.38, 6.76, 21.46], [3.38, 6.76, 23.84], [5.07, 8.44, 23.84], [5.03, 8.43, 26.26], [3.37, 6.76, 26.24], [3.32, 6.74, 28.73], [5.09, 8.41, 28.57], [4.56, 0.29, 50.38], [0.19, 1.0, 49.65], [3.64, 0.78, 48.92], [2.34, 9.48, 48.99], [2.3, 1.92, 47.84], [4.65, 0.13, 47.52], [2.48, 9.29, 46.2], [1.34, 2.44, 46.26], [0.26, 0.9, 46.23], [4.76, 0.03, 44.85], [2.51, 1.71, 44.86], [0.26, 0.87, 43.45], [3.63, 0.87, 43.45], [2.51, 9.32, 43.45], [2.51, 1.71, 42.05], [4.76, 0.03, 42.05], [2.51, 9.32, 40.64], [1.38, 2.56, 40.64], [0.26, 0.87, 40.64], [4.76, 0.03, 39.24], [2.51, 1.71, 39.24], [0.26, 0.87, 37.84], [3.63, 0.87, 37.84], [2.51, 9.32, 37.84], [2.5, 1.73, 36.36], [4.74, 0.07, 36.42], [2.46, 9.29, 35.1], [1.32, 2.52, 35.05], [0.22, 0.94, 35.01], [4.65, 0.14, 33.68], [2.21, 1.96, 33.38], [0.08, 0.98, 31.95], [3.53, 0.85, 32.4], [2.28, 9.47, 32.34], [4.25, 0.35, 30.81], [0.06, 3.67, 50.38], [2.44, 4.38, 49.65], [5.9, 4.16, 48.92], [4.59, 2.72, 48.99], [4.55, 5.3, 47.84], [0.15, 3.51, 47.52], [4.73, 2.53, 46.2], [3.6, 5.82, 46.26], [2.51, 4.28, 46.23], [0.26, 3.4, 44.85], [4.76, 5.09, 44.86], [2.51, 4.25, 43.45], [5.89, 4.25, 43.45], [4.76, 2.56, 43.45], [4.76, 5.09, 42.05], [0.26, 3.4, 42.05], [4.76, 2.56, 40.64], [3.63, 5.94, 40.64], [2.51, 4.25, 40.64], [0.26, 3.4, 39.24], [4.76, 5.09, 39.24], [2.51, 4.25, 37.84], [5.89, 4.25, 37.84], [4.76, 2.56, 37.84], [4.76, 5.1, 36.37], [0.25, 3.44, 36.43], [4.72, 2.56, 35.09], [3.6, 5.88, 35.03], [2.49, 4.3, 35.01], [0.09, 3.59, 33.74], [4.57, 5.37, 33.43], [2.38, 4.38, 31.88], [5.85, 4.21, 32.33], [4.56, 2.75, 32.3], [0.08, 3.55, 30.94], [2.31, 7.04, 50.38], [4.69, 7.76, 49.65], [1.39, 7.54, 48.92], [0.09, 6.1, 48.99], [0.05, 8.68, 47.84], [2.4, 6.88, 47.52], [0.22, 5.91, 46.2], [5.85, 9.2, 46.26], [4.76, 7.65, 46.23], [2.51, 6.78, 44.85], [0.26, 8.47, 44.86], [4.76, 7.63, 43.45], [1.38, 7.63, 43.45], [0.26, 5.94, 43.45], [0.26, 8.47, 42.05], [2.51, 6.78, 42.05], [0.26, 5.94, 40.64], [5.89, 9.32, 40.64], [4.76, 7.63, 40.64], [2.51, 6.78, 39.24], [0.26, 8.47, 39.24], [4.76, 7.63, 37.84], [1.38, 7.63, 37.84], [0.26, 5.94, 37.84], [0.25, 8.48, 36.39], [2.5, 6.8, 36.44], [0.21, 5.97, 35.06], [5.86, 9.24, 35.03], [4.71, 7.69, 35.04], [2.34, 6.89, 33.75], [0.07, 8.63, 33.49], [4.79, 7.84, 31.93], [1.47, 7.56, 32.29], [0.13, 6.15, 32.1], [2.6, 6.97, 30.98]], "largest_force_eV_per_A": 0.051}, "notes_on_the_results": {"warnings": ["The slab of TmN carries a field, by which its levels are put 0.19 eV higher at the interface than in its middle. The values are less sure for that.", "The slab of KTaO₃ carries a field, by which its levels are put 0.16 eV lower at the interface than in its middle. The values are less sure for that.", "KTaO₃'s bare levels, and so the dipole, are those of its partly filled plane, and may be far from a real surface's. So may the line-up, where the crystals hardly bond.", "In r²SCAN's narrower gaps the two crystals' bands overlap, so charge that passes between them may make the offsets too small."]}, "run_times": ["structure search with the learned potential PET-MAD and D3 (225 atoms): 457 s on 16 vCPUs (Intel Xeon).", "r²SCAN+rVV10 potentials and edges of a bulk crystal in our DFT code, 2 runs (2 to 5 atoms): 4 s each on 16 vCPUs (AMD EPYC).", "HSE06 band edges of a bulk crystal in our DFT code (2 atoms): 7 s on 16 vCPUs (AMD EPYC).", "HSE06 band edges of a bulk crystal in our DFT code (5 atoms): 6 s on 16 vCPUs (AMD EPYC).", "r²SCAN+rVV10 relaxation of a slab in our DFT code, 3 runs (105 to 225 atoms): 193 to 1,391 s each on 16 vCPUs (AMD EPYC, Intel Xeon).", "r²SCAN+rVV10 single point of a slab in our DFT code, 3 runs (105 to 225 atoms): 60 to 687 s each on 16 vCPUs (AMD EPYC, Intel Xeon)."]}